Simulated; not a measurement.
{"property": "segregation of a dopant, solute or vacancy to a planar fault", "host": "RuAl", "host_structure": "B2", "fault": "top of the slip by [0 0 1] on (1 1 0)", "guest": "Ga on a site of Al", "series": ["Guests on sites of Al at the top of the slip by [0 0 1] on (1 1 0) in B2 RuAl"], "definition": "A segregation energy is that of the cell with the guest at a site, less that with it at the reference, 9.5 Å from the fault's middle. A negative one means that the fault binds the guest. The crystal has slipped by 0.50 of the vector, where its energy is highest, so a negative one lowers the barrier to slip.", "method": "r²SCAN, with plane waves and PAW, in a fixed periodic cell of 120 sites, in which the faults lie 21 Å apart and the guest 8.4 Å from its images. The learned potential PET-MAD, which knows no charge, relaxed 15 starts, with the guest or its neighbours pushed off each site. r²SCAN relaxed every atom, from each ideal site, keeping each start's symmetry, with each atomic plane's centre held sideways. The plane waves faded out smoothly about a cutoff of 450 eV, with Gaussian smearing of 0.2 eV, and energies are taken to zero width. It was relaxed on 3×3×1 k-points, and its energy is on 9×8×3. The DFT code's search for lower electronic states ran on each final structure, on the coarser mesh, and included magnetic ones. PBEsol and RPBE repeated the main sites as single points on r²SCAN's structures, at 360 and 360 eV. The structures were scaled by 0.998 for PBEsol and 1.013 for RPBE, which brings the pure host to that functional's own volume. There is no spin–orbit coupling, and no vibration or temperature. Neighbours are listed out to 3.15 Å, or to 1.22 times the nearest one's distance if that is more.", "known_errors": "These segregation energies haven't been checked against measurements. Wider or longer cells, or denser k-meshes, moved the energies of ten substitutional solutes in nonmagnetic elemental metals by 0.005 eV (5%) on average, and at most by 0.02. Larger cells weren't tried in compounds. A search with three times the starts and no symmetry changed one of 13 cases drawn at random, none of them an interstitial, by over 0.01 eV. That was Ni in TiN, by 0.06, which can leave its site in several directions. A metal's expansion is an estimate, corrected by the finer mesh's stress and a guessed stiffness, and can differ by 0.05 Å from its relaxed structure's.", "doubts": ["Some of these results are doubtful; see the notes after them."], "segregation_energy_on_the_site_nearest_the_fault's_middle_eV": {"r2SCAN": -0.134, "PBEsol": -0.127, "RPBE": -0.136}, "agreement": "The methods agree on the sign. They span 0.009, or 7% of their mean size.", "sites": [{"height_ang": -1.22, "segregation_energy_eV": {"r2SCAN": -0.134, "PBEsol": -0.127, "RPBE": -0.136}, "r2SCAN": {"without_the_guest": {"neighbours_ang": "1 Ru at 2.441, 2 Ru at 2.470, 4 Ru at 2.602, 2 Al at 2.848, 2 Al at 2.983", "bader_charge_e": 1.98, "moment_muB": -0.01}, "neighbours_ang": "1 Ru at 2.438, 2 Ru at 2.493, 4 Ru at 2.605, 2 Al at 2.883, 2 Al at 2.995", "move_off_the_site_ang": 0.03, "bader_charge_e": 0.35, "moment_muB": -0.0, "segregation_on_the_coarser_mesh_eV": -0.144}}, {"height_ang": -3.13, "segregation_energy_eV": {"r2SCAN": 0.034, "PBEsol": 0.031, "RPBE": 0.02}, "r2SCAN": {"without_the_guest": {"neighbours_ang": "4 Ru at 2.584, 2 Ru at 2.595, 2 Ru at 2.675, 2 Al at 2.848, 2 Al at 2.983, 2 Al at 3.021", "bader_charge_e": 2.11, "moment_muB": -0.0}, "neighbours_ang": "4 Ru at 2.580, 2 Ru at 2.596, 2 Ru at 2.667, 2 Al at 2.847, 2 Al at 3.000, 2 Al at 3.058", "move_off_the_site_ang": 0.02, "bader_charge_e": 0.44, "moment_muB": -0.0, "segregation_on_the_coarser_mesh_eV": 0.028}}, {"height_ang": -5.3, "segregation_energy_eV": {"r2SCAN": 0.008}, "r2SCAN": {"without_the_guest": {"neighbours_ang": "4 Ru at 2.580, 4 Ru at 2.584, 2 Al at 2.957, 2 Al at 2.983, 2 Al at 3.021", "bader_charge_e": 2.12, "moment_muB": 0.0}, "neighbours_ang": "6 Ru at 2.576, 2 Ru at 2.581, 2 Al at 2.973, 2 Al at 3.002, 2 Al at 3.038", "move_off_the_site_ang": 0.0, "bader_charge_e": 0.46, "moment_muB": 0.0, "segregation_on_the_coarser_mesh_eV": 0.01}}, {"height_ang": -7.37, "segregation_energy_eV": {"r2SCAN": -0.002}, "r2SCAN": {"without_the_guest": {"neighbours_ang": "6 Ru at 2.585, 2 Ru at 2.592, 2 Al at 2.957, 2 Al at 2.983, 2 Al at 3.002", "bader_charge_e": 2.11, "moment_muB": 0.0}, "neighbours_ang": "6 Ru at 2.577, 2 Ru at 2.585, 2 Al at 2.972, 2 Al at 3.002, 2 Al at 3.026", "move_off_the_site_ang": 0.0, "bader_charge_e": 0.44, "moment_muB": 0.0, "segregation_on_the_coarser_mesh_eV": -0.007}}, {"height_ang": -9.51, "role": "the reference", "stands_at_eV": 0.0, "r2SCAN": {"without_the_guest": {"neighbours_ang": "8 Ru at 2.582, 2 Al at 2.969, 2 Al at 2.983, 2 Al at 3.002", "bader_charge_e": 2.12, "moment_muB": -0.0}, "neighbours_ang": "6 Ru at 2.575, 2 Ru at 2.578, 2 Al at 2.979, 2 Al at 3.000, 2 Al at 3.028", "move_off_the_site_ang": 0.01, "bader_charge_e": 0.45, "moment_muB": 0.0}}], "clean_fault_r2SCAN": {"energy_mJ_per_m2": 1130, "expansion_along_the_normal_ang": 0.31, "volume_for_each_site_ang3": 13.47}, "perfect_crystal_r2SCAN": {"space_group": "Pm-3m (221)", "unstrained_cell_to_which_the_indices_refer": {"a_ang": 2.983, "b_ang": 2.983, "c_ang": 2.983, "alpha": 90.0, "beta": 90.0, "gamma": 90.0}, "bulk_modulus_at_fixed_shape_and_sites_GPa": 220}, "structures_r2SCAN": {"about": "The atoms are those nearest the guest, in Å from it, with z along the fault's normal.", "cell_ang": [[0.0, 8.438, 0.0], [-8.95, 0.0, 0.0], [-1.492, 0.0, 21.407]], "at_a_height_of_-1.22_ang": ["Ga 0.000 0.000 0.000", "Ru 0.002 0.000 2.438", "Ru -1.489 0.000 -1.999", "Ru 1.490 0.000 -2.000", "Ru 1.499 2.112 0.272", "Ru 1.499 -2.112 0.272", "Ru -1.500 2.113 0.272", "Ru -1.500 -2.113 0.272", "Al -0.001 2.115 -1.958", "Al -0.001 -2.115 -1.958", "Al -2.994 0.000 -0.036", "Al 2.995 0.000 -0.037", "Al -1.492 2.107 2.717", "Al -1.492 -2.107 2.717", "Al 1.491 2.108 2.717", "Al 1.491 -2.108 2.717", "Ru 2.989 0.000 2.408", "Ru -2.989 0.000 2.407", "Al 0.000 0.000 -4.112", "Al 2.981 2.108 -1.955", "Al 2.981 -2.108 -1.955", "Al -2.983 2.108 -1.955", "Al -2.983 -2.108 -1.955", "Al 0.000 4.219 -0.033"], "at_the_reference": ["Ga 0.000 0.000 0.000", "Ru -1.486 0.000 2.101", "Ru 1.488 0.000 -2.099", "Ru -1.487 0.000 -2.099", "Ru 1.487 0.000 2.101", "Ru -1.486 2.105 0.027", "Ru -1.486 -2.105 0.027", "Ru 1.488 2.105 0.027", "Ru 1.488 -2.105 0.027", "Al 0.001 2.122 -2.091", "Al 0.001 -2.122 -2.091", "Al -3.000 0.000 0.002", "Al 3.001 0.000 0.003", "Al 0.001 2.123 2.159", "Al 0.001 -2.123 2.159", "Al -2.981 2.108 -2.077", "Al -2.981 -2.108 -2.077", "Al 2.983 2.108 -2.077", "Al 2.983 -2.108 -2.077", "Al 0.001 0.000 4.212", "Al 0.001 4.219 0.002", "Al 0.001 0.000 -4.221", "Al -2.982 2.107 2.144", "Al -2.982 -2.107 2.144", "Al 2.983 2.107 2.144", "Al 2.983 -2.107 2.144"]}, "notes_on_the_results": {"doubts": ["r²SCAN gave the host's atoms moments of up to 0.41 μB, though it isn't a magnet, and magnetised the fault even without a guest. It tends to overstate metals' magnetism.", "This is the straight path's top. Without a guest, a path that relaxes sideways is 9% lower in r²SCAN."]}, "run_times": ["r²SCAN relaxation of the perfect crystal, in the DFT code (2 atoms): 15 s on 8 vCPUs (AMD EPYC).", "r²SCAN single points of the perfect crystal, in the DFT code (20 atoms): 61 s on 8 vCPUs (AMD EPYC).", "r²SCAN relaxations and single points along a slip, in the DFT code (20 atoms): 681 s on 16 vCPUs (AMD EPYC).", "a search of a guest's sites and forms on the learned potential PET-MAD (120 atoms): 41 s on 16 vCPUs (AMD EPYC).", "r²SCAN runs of the wide cell without a guest, in the DFT code, 2 runs (120 atoms): 113 to 501 s each on 16 vCPUs (AMD EPYC 9R45, Intel Xeon).", "r²SCAN relaxation and single point of a guest at one site, in the DFT code, 5 runs (120 atoms): 1,600 to 4,135 s each on 32 vCPUs (AMD EPYC, AMD EPYC 9755, Intel Xeon).", "PBEsol search for the perfect crystal's volume, in the DFT code (2 atoms): 6 s on 8 vCPUs (AMD EPYC).", "PBEsol single points on r²SCAN's structures, in the DFT code, 3 runs (120 atoms): 26 s each on one H100.", "RPBE search for the perfect crystal's volume, in the DFT code (2 atoms): 9 s on 8 vCPUs (AMD EPYC).", "RPBE single points on r²SCAN's structures, in the DFT code, 2 runs (120 atoms): 28 s each on one H100.", "RPBE single points on r²SCAN's structures, in the DFT code (120 atoms): 622 s on 32 vCPUs (AMD EPYC 9755)."]}